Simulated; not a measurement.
{"formula": "Li3Mg2SbS6", "space_group": "C2/m", "property": "Bader charges", "method": {"name": "r²SCAN, with Bader's analysis of the density", "program": "our DFT code", "known_error": "In our tests on over 100 crystals, our DFT code's and VASP's mean charges of an element differed by 0.01 e in the median, and by about 0.3 e at most, in perchlorates, where our DFT code's match a calculation with all the electrons."}, "notes": ["A Bader charge is not an oxidation state: in a salt it's usually smaller, and in an alloy it also counts how the atoms share the space.", "Our own script averages the atoms' charges, and gives any maximum of the density on a bond between two like atoms of a non-metal or metalloid to those atoms.", "The values leave out spin–orbit coupling.", "The remaining notes are on the crystal's structure and ground state.", "The gap in r²SCAN is typically 20 to 30% too narrow, by our tests."], "structure": {"cell": {"a": 6.375, "b": 11.073, "c": 6.455, "beta": 108.94}, "sites": [["Li", "2a", 0, 0, 0], ["Li", "4g", 0, 0.3507, 0], ["Mg", "4h", 0, 0.1684, 0.5], ["Sb", "2d", 0, 0.5, 0.5], ["S", "4i", 0.2529, 0, 0.7326], ["S", "8j", 0.2375, 0.3399, 0.739]], "relaxed_in": "r²SCAN", "starting_structure": "a guess, made by putting other elements into another crystal's structure, and relaxing or resizing it with learned potentials"}, "values": {"mean_charges_e": {"Li": 0.9, "Mg": 1.7, "Sb": 1.8, "S": -1.32}, "mean_basin_volumes_Å3": {"Li": 3.8, "Mg": 5.7, "Sb": 14.3, "S": 29.8}}, "ground_state": {"method": "r²SCAN", "program": "our DFT code", "energy_above_hull_meV_per_atom": 16, "magnetic_order": "none"}, "run_times": {"this_property": ["Our DFT code, r²SCAN single point with Bader charges (12 atoms, 192 k-points): 26 s on 4 vCPUs (Intel Xeon)."]}}